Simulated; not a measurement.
{"film": "amorphous In–Ga oxide (In:Ga = 1:2)", "defect": "two H in an oxygen vacancy", "series": "Pairs of H in oxygen vacancies in amorphous In–Ga oxide (In:Ga = 1:2), from site to site", "method": "Plane-wave PAW DFT in our DFT code, at the one k-point (¼, ¼, ¼) and at the film's own fixed lattice. r²SCAN found the structures, with the middle of a smooth cutoff at 330 eV in the searches and then at 540 eV. HSE06, DD-PBE0 and HISS are single points at those structures, at 510 eV. DD-PBE0 has 1/ε∞ = 0.284 of exact exchange, by the film's calculated ε∞, and HISS is a double range-separated hybrid. An even number of electrons was relaxed without spin, and then tested for a lower magnetic state in r²SCAN, but in the hybrids only at saddles with a narrow gap. \"HSE06, relaxed\" is no single point, but has each structure converged again in HSE06. At each charge DFT relaxed starting structures about the site, and for a full shell that stayed there a learned potential proposed more. The lowest form at the site was taken, which needn't be the lowest in the cell. Where hops were searched, it then settled, step by step, into any lower minimum that it reaches with its electrons kept, either over less than 0.2 eV or, if that minimum is no hop away, by a way no higher than its lowest hop. Values are for the settled form unless they say otherwise. At charge 0 only forms with both H on metals were searched, and others may lie lower. At +2, which was searched less widely, the pair is H₂, or one H on metal with a hydroxyl near it. A hop moves an O or H by over 1.5 Å to another site, or changes what an H is bonded to. It keeps any trapped electrons at every minimum and saddle on its way, and in r²SCAN has a barrier back of at least 0.15 eV. Its barrier is r²SCAN's highest saddle over the start, with no zero-point energy or correction for images. Where it has several, those within 0.1 eV of that one were tested too, and some lower ones, as where its prefactor is large. Its rate adds the waiting time over any of them that lengthens the wait by a quarter or more in some method. An untested one may still be the slowest. A rate is along that one way, and counts no time in any minimum but the start. A hop's end may fall further. A single hop may be undone, so these aren't the activation energies of diffusion. Climbing-image nudged elastic bands (NEBs) ran towards the likeliest neighbouring minima. A saddle was sought at each hump, and any that converged was relaxed down both sides, until saddles, or NEBs with no hump, joined the two ends, or a few rounds had run. The lowest hops found are given, with each sort of end in turn. Rates are from harmonic transition-state theory with quantum modes and no thermal expansion, times Skodje and Truhlar's tunnelling factor for a parabolic barrier. A prefactor is one saddle's rate divided by exp(−barrier/kT), so it includes the zero-point energy, which the barrier leaves out. Every method's rate has r²SCAN's prefactor, in which any other mode within 15 cm⁻¹ of zero counts as 15. The modes are the whole cell's, at the lower cutoff. Structures and charges are r²SCAN's. In, Ga and Zn count as bonded to O within 2.65, 2.35 and 2.5 Å, and to H within 2.45, 2.2 and 2.25. A bond to O is broken or made if it passes that by 0.15 Å on both sides. Coordinates are in Å from the O, the vacant site, the H or the middle of two H.", "film's_making": "The film is modelled by 8 cubic, periodic and stoichiometric cells of 180 atoms, with no surface and no hydrogen of their own. A learned potential cooled each from a melt, at 10 K/ps from 1,900 to 700 K, at no pressure. r²SCAN relaxed the cells to zero pressure, though a cube keeps a shear stress of about 1 GPa, and aged them: it put a vacancy (neutral, and +2) or a proton at each O, or a hydride beside each metal atom, relaxed, undid that and relaxed again, and kept any form that was over 0.04 eV lower with no O–O or metal–metal bond. A wider search can still find lower ones. A sputtered or ALD film isn't made so, and its structure may differ.", "known_errors": "At 34 sites r²SCAN's search was repeated with twice the effort and another seed. Of their 50 lowest barriers, 37 stayed within 0.05 eV. The rest moved by a median of 24%, and three several-fold, mostly as the defect began in another form. At the full cutoff and with opposite finite differences, 12 hops' r²SCAN prefactors moved by 0.08 of a decade (root mean square; 20%), but the harmonic approximation itself wasn't tested. Converged again in cells eight times as large, in r²SCAN at the lower cutoff, 61 barriers moved by 0.10 eV (root mean square; 12% of their mean), and most where the defect rearranges the film widely. Nine more had saddles whose filled level lay over r²SCAN's conduction edge or within 0.3 eV of it, and at least four of those ionised. Even with their electrons kept at the defect, the nine fell by 25% on average (17% in HSE06 at those structures), and two by over 75%. At the same structures, 31 r²SCAN barriers differed in VASP by 0.05 eV (root mean square; 6%). Against the RPA at the same structures, 36 barriers of defects with H were on average 12% lower in r²SCAN, and 7 to 8% in HSE06 and DD-PBE0, while HISS's scattered by 12%. For 24 of bare vacancies, the root mean square difference was 5% in HSE06 and DD-PBE0, 10% in r²SCAN and 14% in HISS.", "lab_check": "We found no measured barrier or rate that is known to be this defect's, so these values are unchecked. Models of films' anneals and transistors' drift that were built on like calculations have missed their tests against measurements.", "cell": {"atoms": "In24 Ga48 O108", "side_Å": 13.11, "film's_density_g/cm³": 5.82}, "site": "cell 7, site 105 (Ga3), an O that was chosen at random, apart from its cell's others", "charges": [{"charge": "0", "start": {"vacant_O_site_in_the_perfect_film": {"its_metals_(and_how_many_O_each_has)": "Ga at 1.86 Å (5 O), Ga at 1.87 Å (4 O), Ga at 2.06 Å (5 O)", "Bader_charge_e": -1.33, "electron's_potential_energy_over_the_mean_at_O_eV": 0.11}, "hydrogen_is": "two H on metals", "hydrogen": [{"nearest_O_Å": 2.619, "its_metals": "Ga at 1.56 Å (4 O)", "other_H_Å": 2.289, "Bader_charge_e": -0.43}, {"nearest_O_Å": 2.406, "its_metals": "Ga at 1.59 Å (4 O)", "other_H_Å": 2.289, "Bader_charge_e": -0.43}]}, "search": "31 relaxations at neighbouring places, 22 NEBs and 24 saddles", "ionising": "It can give electrons to the conduction band, as it becomes one H on metal and a hydroxyl. In r²SCAN the lowest such way found has its top 0.89 eV over the start. That is only an upper bound, and has no rate, since the band lies well over its true edge at this k-point.", "hops": [{"hop": "H moves among the metals", "saddles_on_the_way": 1, "H_moves_Å": [0.27, 1.54], "film's_change": {"furthest_move": "Ga by 1.00 Å", "move_over_0.5_Å": "1 Ga and 1 O", "bonds_broken": "1 Ga–O", "bonds_made": "2 Ga–O"}, "saddle": {"its_unstable_mode_moves_most": "H", "hydrogen": [{"nearest_O_Å": 2.669, "its_metals": "Ga at 1.58 Å (4 O)", "other_H_Å": 2.823, "Bader_charge_e": -0.44}, {"nearest_O_Å": 2.656, "its_metals": "Ga at 2.12 Å (4 O), Ga at 2.16 Å (4 O)", "other_H_Å": 2.823, "Bader_charge_e": -0.5}], "atoms_within_3.5_Å_of_the_moving_H_xyz": "H 0.00 0.00 0.00; Ga -0.64 0.97 -1.78; Ga 0.79 -1.63 1.18; O 0.82 0.14 -2.52; O -0.04 -0.70 2.57; Ga -0.07 1.14 2.45; O 1.64 -2.14 -0.48; Ga 2.13 -0.74 -1.69; H 2.27 0.40 1.63; O 0.59 2.53 1.38; O -2.14 -0.02 -2.24; O -1.63 2.53 -1.01; O -0.48 -3.05 0.81; O -1.80 1.71 2.17; O -3.07 -1.48 0.31", "imaginary_wavenumber_cm⁻¹": 580}, "end": {"hydrogen_is": "two H on metals", "hydrogen": [{"nearest_O_Å": 2.668, "its_metals": "Ga at 1.58 Å (3 O)", "other_H_Å": 3.117, "Bader_charge_e": -0.44}, {"nearest_O_Å": 2.598, "its_metals": "Ga at 1.56 Å (4 O)", "other_H_Å": 3.117, "Bader_charge_e": -0.41}]}, "end_over_the_start_eV": {"r²SCAN": -0.19, "HSE06": -0.15, "DD-PBE0": -0.14, "HISS": -0.11, "HSE06, relaxed": -0.16}, "barrier_eV": {"r²SCAN": 0.7, "HSE06": 0.8, "DD-PBE0": 0.84, "HISS": 0.99, "HSE06, relaxed": 0.79}, "barrier's_range_across_methods": {"eV": 0.29, "percent_of_their_mean": 36}, "zero-point_change_eV": -0.12, "rates": {"100 °C": {"prefactor_THz": 650.0, "log10_of_the_rate_per_second": {"r²SCAN": 5.4, "HSE06": 4.0, "DD-PBE0": 3.5, "HISS": 1.4, "HSE06, relaxed": 4.2}, "range_in_decades": 4.0, "H's_rate_over_D's": 2.8}, "250 °C": {"prefactor_THz": 270.0, "log10_of_the_rate_per_second": {"r²SCAN": 7.7, "HSE06": 6.7, "DD-PBE0": 6.3, "HISS": 4.9, "HSE06, relaxed": 6.8}, "range_in_decades": 2.8, "H's_rate_over_D's": 2.0}, "400 °C": {"prefactor_THz": 180.0, "log10_of_the_rate_per_second": {"r²SCAN": 9.0, "HSE06": 8.3, "DD-PBE0": 8.0, "HISS": 6.8, "HSE06, relaxed": 8.3}, "range_in_decades": 2.2, "H's_rate_over_D's": 1.7}}}, {"hop": "from two H on metals to one H on metal and a hydroxyl", "saddles_on_the_way": 3, "H_moves_Å": [2.71, 1.96], "film's_change": {"furthest_move": "O by 0.86 Å", "move_over_0.5_Å": "6 O and 2 Ga", "bonds_broken": "1 In–O and 4 Ga–O", "bonds_made": "3 In–O"}, "saddle": {"its_unstable_mode_moves_most": "H", "hydrogen": [{"nearest_O_Å": 1.246, "next_O_Å": 2.8, "between_those_O_Å": 3.85, "nearest_O's_metals": "Ga at 1.89 Å (4 O), In at 2.11 Å (6 O), In at 2.26 Å (6 O)", "other_H_Å": 2.54, "Bader_charge_e": 0.18}, {"nearest_O_Å": 2.56, "its_metals": "Ga at 1.58 Å (3 O), Ga at 2.12 Å (3 O)", "other_H_Å": 2.54, "Bader_charge_e": -0.45}], "atoms_within_3.5_Å_of_the_moving_H_xyz": "H 0.00 0.00 0.00; O -0.11 0.92 0.84; Ga 0.33 -0.54 -1.60; Ga -1.44 1.63 -0.31; H -0.95 -2.13 -1.01; In 1.71 1.96 1.00; O 1.84 -1.89 -0.94; O -2.35 -0.55 1.45; O 1.07 0.94 -2.52; O 2.67 0.03 1.14; O -2.67 0.54 -1.14; O 0.44 -2.52 1.61; Ga -1.22 -1.82 2.18; In -1.41 1.15 2.67; O -1.08 2.79 -1.63; Ga 3.28 -1.00 -0.22; Ga -3.36 -0.84 -0.07", "imaginary_wavenumber_cm⁻¹": 1017}, "end": {"hydrogen_is": "one H on metal and a hydroxyl", "hydrogen": [{"nearest_O_Å": 0.973, "next_O_Å": 2.16, "between_those_O_Å": 2.66, "nearest_O's_metals": "In at 2.11 Å (6 O), In at 2.20 Å (6 O), Ga at 2.23 Å (4 O)", "other_H_Å": 3.27, "Bader_charge_e": 0.61}, {"nearest_O_Å": 2.581, "its_metals": "Ga at 1.58 Å (3 O), Ga at 2.20 Å (3 O)", "other_H_Å": 3.27, "Bader_charge_e": -0.45}], "trapped_electrons": {"of_the_highest_filled_level": "Ga with 3 O has 24% (and gains 0.84 e), Ga with 4 O has 14% (and gains 0.33 e)", "closest_of_those_metals": "Ga–Ga at 2.47 Å, against 2.96 in the perfect film"}}, "end_over_the_start_eV": {"r²SCAN": 0.33, "HSE06": 0.22, "DD-PBE0": 0.25, "HISS": 0.3, "HSE06, relaxed": 0.23}, "barrier_eV": {"r²SCAN": 0.94, "HSE06": 0.92, "DD-PBE0": 0.96, "HISS": 1.05, "HSE06, relaxed": 0.92}, "barrier's_range_across_methods": {"eV": 0.13, "percent_of_their_mean": 13}, "zero-point_change_eV": -0.05, "rates": {"100 °C": {"prefactor_THz": 32.0, "log10_of_the_rate_per_second": {"HSE06": 1.1, "DD-PBE0": 0.6, "HISS": -0.6, "HSE06, relaxed": 1.1}, "range_in_decades": 1.7, "H's_rate_over_D's": 3.0}, "250 °C": {"prefactor_THz": 15.0, "log10_of_the_rate_per_second": {"HSE06": 4.3, "DD-PBE0": 4.0, "HISS": 3.1, "HSE06, relaxed": 4.3}, "range_in_decades": 1.2, "H's_rate_over_D's": 2.1}, "400 °C": {"prefactor_THz": 11.0, "log10_of_the_rate_per_second": {"HSE06": 6.2, "DD-PBE0": 5.9, "HISS": 5.2, "HSE06, relaxed": 6.1}, "range_in_decades": 1.0, "H's_rate_over_D's": 1.8}}, "notes": ["At the saddle, in r²SCAN, the highest filled level lies over the conduction edge or within 0.3 eV of it, so in a larger cell the band may take its electrons."]}, {"hop": "from two H on metals to H₂", "saddles_on_the_way": 1, "H_moves_Å": [3.53, 1.87], "film's_change": {"furthest_move": "Ga by 0.48 Å", "bonds_broken": "1 Ga–O", "bonds_made": "1 In–O"}, "saddle": {"its_unstable_mode_moves_most": "H", "hydrogen": [{"nearest_O_Å": 2.532, "its_metals": "Ga at 2.02 Å (3 O)", "other_H_Å": 0.83, "Bader_charge_e": 0.01}, {"nearest_O_Å": 2.246, "its_metals": "Ga at 1.90 Å (4 O)", "other_H_Å": 0.83, "Bader_charge_e": -0.16}], "atoms_within_3.5_Å_of_the_moving_H_xyz": "H 0.00 0.00 0.00; H 0.66 0.30 0.40; Ga -0.14 -1.74 0.75; O -0.36 0.48 -2.16; O -1.15 -0.64 1.91; O 0.64 -2.07 -1.04; Ga 1.06 -0.58 -2.18; Ga -1.21 1.24 1.88; O -0.52 2.59 0.77; Ga 2.36 1.39 0.46; O 2.45 0.37 -1.39; O 1.35 -2.37 1.74; O -1.49 -2.99 0.20", "imaginary_wavenumber_cm⁻¹": 411}, "end": {"hydrogen_is": "H₂", "hydrogen": [{"nearest_O_Å": 2.196, "other_H_Å": 0.749, "Bader_charge_e": -0.05}, {"nearest_O_Å": 2.248, "other_H_Å": 0.749, "Bader_charge_e": 0.04}], "trapped_electrons": {"of_the_highest_filled_level": "Ga with 3 O has 37% (and gains 0.99 e)"}}, "end_over_the_start_eV": {"r²SCAN": 0.42, "HSE06": 0.46, "DD-PBE0": 0.53, "HISS": 0.71, "HSE06, relaxed": 0.45}, "barrier_eV": {"r²SCAN": 1.22, "HSE06": 1.34, "DD-PBE0": 1.43, "HISS": 1.64, "HSE06, relaxed": 1.3}, "barrier's_range_across_methods": {"eV": 0.42, "percent_of_their_mean": 30}, "zero-point_change_eV": -0.04, "rates": {"100 °C": {"prefactor_THz": 36.0, "log10_of_the_rate_per_second": {"DD-PBE0": -5.8, "HISS": -8.6, "HSE06, relaxed": -4.0}, "range_in_decades": 4.6, "H's_rate_over_D's": 1.3}, "250 °C": {"prefactor_THz": 32.0, "log10_of_the_rate_per_second": {"DD-PBE0": -0.3, "HISS": -2.3, "HSE06, relaxed": 1.0}, "range_in_decades": 3.3, "H's_rate_over_D's": 1.2}, "400 °C": {"prefactor_THz": 31.0, "log10_of_the_rate_per_second": {"DD-PBE0": 2.8, "HISS": 1.2, "HSE06, relaxed": 3.8}, "range_in_decades": 2.6, "H's_rate_over_D's": 1.2}}, "notes": ["At the saddle, in r²SCAN and HSE06, the highest filled level lies over the conduction edge or within 0.3 eV of it, so in a larger cell the band may take its electrons."]}]}], "note_on_the_runs": "A run of rough relaxations has up to four, with the time of all and the steps of the longest.", "run_times": ["rough r²SCAN relaxations of a search, in our DFT code, 8 runs (181 atoms): 436 to 2,097 s each on 4 vCPUs (AMD EPYC, Intel Xeon).", "rough r²SCAN bands, with their saddles and descents, in our DFT code, 22 runs (181 atoms): 185 to 14,731 s each on 4 vCPUs (AMD EPYC, Intel Xeon).", "r²SCAN saddle search and single point, in our DFT code, 4 runs (181 atoms): 233 to 471 s each on 8 vCPUs (AMD EPYC).", "single points in HSE06, DD-PBE0, HISS, with the search for lower states, in our DFT code, 6 runs (181 atoms): 44 to 125 s each on one H100.", "HSE06 saddle search and single point, in our DFT code, 3 runs (181 atoms): 31 to 37 s each on one H100.", "r²SCAN relaxation and single point, in our DFT code, 3 runs (181 atoms): 191 to 424 s each on 8 vCPUs (AMD EPYC).", "HSE06 relaxation and single point, in our DFT code, 3 runs (181 atoms): 23 to 29 s each on one H100.", "the whole cell's rough r²SCAN force constants, by finite differences, in our DFT code, 4 runs (181 atoms): 212 to 270 s each on one H100."]}